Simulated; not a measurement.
{"material": "P2₁/m HfS₃(001) on P6₃/mmc Mg₃BN₃(10-10)", "family": "junctions of semiconductors and insulators", "design": {"substrate": "Mg3BN3", "film": "HfS3", "fit": 1}, "method": "One abrupt interface between two stoichiometric slabs in vacuum, at 0 K, with the film strained to the substrate. Indices are on the axes of each space group's standard setting. Each crystal was relaxed beforehand in r²SCAN+rVV10 in VASP. The learned potential PET-MAD ranked its faces and endings, and with D3 chose the arrangement, and but for magnetic metals and some other magnets set the film's thinning and inner displacements and each slab's far face, which DFT holds as they are. r²SCAN+rVV10 in our DFT code (PAW, 480 eV, dipole correction) relaxed up to 6 Å on each side of the interface, and the same atoms of each slab alone, for up to three pairs of endings. The values are those of the pair with the highest work of separation less the cost of its two cuts, which is the potential's less what the bare slabs gain in DFT. Band edges are those of the unstrained bulk crystals in HSE06, plus any spin–orbit shift from r²SCAN in VASP, lined up by the atoms' potentials in each slab's middle, and followed to the interface along any field there.", "check_against_measurements": {"summary": "The valence offsets were compared with published measurements on 103 pairs, whatever face was measured, and the conduction offsets on 40, many of them derived from measured gaps. They were 0.91 and 0.93 eV off (root mean square). Half of the valence offsets were within 0.38 eV, but 19 missed by over 1 eV, and the worst by 3.9 eV. Sorted afterwards, those with a face that is said to be made neutral by a partly filled plane, or with a warning of a field, did no better than predicting no change, and those with a gap of over 6 eV were about 1.2 eV off. The work and the dipole are unchecked. About a fifth of the library was added after this comparison: most of its magnets, ordered alloys and semimetals, every crystal of over 24 atoms, and those with Pr, Nd or a noble gas.", "properties": {"valence offset": {"bar": "missed, with a mean error in a change of 0.92 eV, against a bar of 0.35 and 1.76 for predicting no change", "least_change_taken_as_resolved": "0.95 eV"}, "conduction offset": {"bar": "missed, with a mean error in a change of 0.70 eV, against a bar of 0.35 and 1.42 for predicting no change", "least_change_taken_as_resolved": "0.95 eV"}}}, "warnings": ["Nothing tests how far the two crystals would react in time, or whether this interface could be grown. Other faces, endings or oxygen contents can give very different values."], "substrate": {"formula": "Mg3BN3", "space_group": "P6_3/mmc", "lattice_lengths_A": [3.521, 3.521, 15.99], "face": "(10-10)", "cells_in_the_ending": 1, "outer_planes_before_relaxing": "Mg₂N, Mg₂B₂N₄ at 1.0 Å, Mg₂N at 2.0 Å", "on_the_relaxed_bare_face": "each element's outermost atom lies at a depth of 0.0 Å for Mg, 0.0 Å for N and 0.9 Å for B", "hse06_gap_eV": 2.58, "r2scan_rvv10_gap_without_spin_orbit_coupling_eV": 1.81, "spin_orbit_coupling_included": false, "bare_ionisation_energy_eV": 4.62, "bare_electron_affinity_eV": 2.04}, "film": {"formula": "HfS3", "space_group": "P2_1/m", "lattice_lengths_A": [5.096, 3.591, 8.996], "face": "(001)", "cells_in_the_ending": 1, "outer_planes_before_relaxing": "S₂, Hf at 1.6 Å, S at 2.5 Å", "on_the_relaxed_bare_face": "each element's outermost atom lies at a depth of 0.0 Å for S and 1.6 Å for Hf", "note": "The lattice lengths are the unstrained crystal's, and the bare levels the strained film's.", "hse06_gap_eV": 1.94, "r2scan_rvv10_gap_without_spin_orbit_coupling_eV": 1.41, "spin_orbit_coupling_included": true, "bare_ionisation_energy_eV": 6.52, "bare_electron_affinity_eV": 4.59}, "fit": "3 cells of HfS₃(001) on 1 of Mg₃BN₃(10-10), with [010] along [1-210], in 56.3 Å² and 156 atoms; the film is strained by +4.6% and −1.9% in the plane and +0.0% along its normal", "values": {"valence_offset_eV": -1.16, "conduction_offset_eV": -1.8, "work_of_separation_J_per_m2": 0.43, "shortest_distance_across_A": 2.62, "interface_dipole_eV": 0.74, "alignment": "staggered (type II), with the lower conduction edge in HfS₃ and the higher valence edge in Mg₃BN₃"}, "standard_errors": {}, "definitions": {"valence_offset_eV": "The film's valence edge less the substrate's.", "conduction_offset_eV": "The film's conduction edge less the substrate's.", "work_of_separation_J_per_m2": "The energy to part the interface into two relaxed slabs, with the film still strained.", "shortest_distance_across_A": "The shortest distance between an atom of the substrate and one of the film.", "interface_dipole_eV": "How far joining raises the film's levels against the substrate's, from where a common vacuum level puts them."}, "search": ["the learned potential PET-MAD, with D3's dispersion, relaxed 32 placings, and has a work of separation of 0.56 J/m² for this one", "Mg₃BN₃ ends, before relaxing and in one cell of its face, in Mg₂N, Mg₂B₂N₄ at 1.0 Å, Mg₂N at 2.0 Å", "HfS₃ ends, before relaxing and in one cell of its face, in S₂, Hf at 1.6 Å, S at 2.5 Å"], "other_endings": [], "bonding": "shortest distance across 2.62 Å (S–Mg, the film's atom first); contacts within 1.17 times their covalent radii and 0.7 Å of both atoms' shortest: S–Mg 3.6 per nm² at 2.62 Å", "structure": {"cell_A": [[3.521, 0.0, 0.0], [0.0, 15.99, 0.0], [0.0, 0.0, 57.6]], "symbols": "Mg Mg N Mg Mg B B N N N N Mg Mg N Mg Mg N Mg Mg B B N N N N Mg Mg N Mg Mg N Mg Mg B B N N N N Mg Mg N Mg Mg N Mg Mg B B N N N N Mg Mg N Mg Mg N Mg Mg B B N N N N Mg Mg N Mg Mg N Mg Mg B B N N N N Mg Mg N S S Hf S S Hf S S S S Hf S S Hf S S S S Hf S S Hf S S S S Hf S S Hf S S S S Hf S S Hf S S S S Hf S S Hf S S S S Hf S S Hf S S S S Hf S S Hf S S S S Hf S S Hf S S", "substrate_atoms": 84, "positions_from_the_learned_potential_A": [[3.52, 2.03, 7.16], [3.52, 5.97, 7.16], [3.52, 4.0, 7.16], [1.76, 11.98, 8.23], [1.76, 3.99, 8.09], [1.76, 15.87, 8.02], [1.76, 8.13, 8.02], [1.76, 14.56, 8.17], [1.76, 1.24, 7.95], [1.76, 6.77, 7.95], [1.76, 9.44, 8.16], [0.0, 14.05, 9.09], [3.52, 9.93, 9.1], [3.52, 11.99, 9.08], [1.76, 1.94, 10.06], [1.76, 6.05, 10.06], [1.76, 4.0, 10.11], [0.0, 11.99, 11.13], [3.52, 4.0, 11.11], [3.52, 15.98, 11.12], [3.52, 8.0, 11.12], [0.0, 14.64, 11.15], [0.0, 1.33, 11.09], [0.0, 6.66, 11.09], [0.0, 9.34, 11.15], [1.76, 14.03, 12.13], [1.76, 9.96, 12.13], [1.76, 11.99, 12.13], [0.0, 1.96, 13.14], [0.0, 6.03, 13.14], [0.0, 4.0, 13.14], [1.76, 11.99, 14.16], [1.76, 4.0, 14.16], [1.76, 0.0, 14.16], [1.76, 8.0, 14.16], [1.76, 14.65, 14.16], [1.76, 1.34, 14.16], [1.76, 6.66, 14.16], [1.76, 9.33, 14.16], [3.52, 14.03, 15.18], [3.52, 9.96, 15.18], [3.52, 11.99, 15.18], [1.76, 1.96, 16.19], [1.76, 6.03, 16.19], [1.76, 4.0, 16.19], [3.52, 11.99, 17.21], [3.52, 4.0, 17.21], [3.52, 0.0, 17.21], [3.52, 8.0, 17.21], [3.52, 14.65, 17.21], [3.52, 1.34, 17.21], [3.52, 6.66, 17.21], [3.52, 9.33, 17.21], [1.76, 14.03, 18.23], [1.76, 9.96, 18.23], [1.76, 11.99, 18.23], [0.0, 1.96, 19.23], [0.0, 6.01, 19.25], [3.52, 3.99, 19.27], [1.76, 11.93, 20.25], [1.76, 3.84, 20.3], [1.76, 0.1, 20.26], [1.76, 8.05, 20.23], [1.76, 14.74, 20.25], [1.76, 1.43, 20.24], [1.76, 6.72, 20.19], [1.76, 9.39, 20.27], [3.52, 14.06, 21.23], [3.52, 9.95, 21.34], [3.52, 12.0, 21.21], [1.76, 1.94, 22.44], [1.76, 6.07, 22.18], [1.76, 4.0, 22.37], [3.52, 12.13, 23.22], [3.52, 4.31, 23.26], [3.52, 15.87, 23.29], [3.52, 7.79, 23.32], [3.52, 14.51, 23.37], [3.52, 1.17, 23.1], [3.52, 6.48, 23.17], [3.52, 9.15, 23.34], [1.76, 13.91, 24.32], [1.76, 9.95, 24.18], [1.76, 11.93, 24.11], [3.49, 0.65, 50.44], [3.5, 3.9, 50.44], [1.74, 4.94, 48.87], [1.74, 2.27, 48.03], [3.5, 4.93, 47.01], [3.5, 2.27, 46.18], [1.74, 3.31, 44.62], [1.74, 1.23, 44.6], [3.49, 4.75, 41.53], [3.5, 2.66, 41.53], [1.74, 3.71, 39.96], [1.74, 1.04, 39.12], [3.5, 3.7, 38.1], [3.5, 1.03, 37.26], [1.74, 2.08, 35.69], [1.74, 5.32, 35.68], [3.49, 3.52, 32.61], [3.5, 1.43, 32.61], [1.74, 2.47, 31.04], [1.74, 5.13, 30.15], [3.5, 2.47, 29.15], [3.49, 5.16, 28.3], [1.73, 0.86, 26.76], [1.74, 4.18, 26.63], [3.49, 11.31, 50.44], [3.5, 14.56, 50.44], [1.74, 15.6, 48.87], [1.74, 12.93, 48.03], [3.5, 15.59, 47.01], [3.5, 12.93, 46.18], [1.74, 13.97, 44.62], [1.74, 11.89, 44.6], [3.49, 15.41, 41.53], [3.5, 13.32, 41.53], [1.74, 14.37, 39.96], [1.74, 11.7, 39.12], [3.5, 14.36, 38.1], [3.5, 11.69, 37.26], [1.74, 12.74, 35.69], [1.74, 15.98, 35.68], [3.49, 14.18, 32.61], [3.5, 12.09, 32.61], [1.74, 13.13, 31.04], [1.74, 15.81, 30.19], [3.5, 13.14, 29.19], [3.5, 15.83, 28.36], [1.72, 11.57, 26.98], [1.74, 14.76, 26.75], [3.49, 5.98, 50.44], [3.5, 9.23, 50.44], [1.74, 10.27, 48.87], [1.74, 7.6, 48.03], [3.5, 10.26, 47.01], [3.5, 7.6, 46.18], [1.74, 8.64, 44.62], [1.74, 6.56, 44.6], [3.49, 10.08, 41.53], [3.5, 7.99, 41.53], [1.74, 9.04, 39.96], [1.74, 6.37, 39.12], [3.5, 9.03, 38.1], [3.5, 6.36, 37.26], [1.74, 7.41, 35.69], [1.74, 10.66, 35.68], [3.49, 8.85, 32.61], [3.5, 6.76, 32.61], [1.74, 7.8, 31.04], [1.73, 10.46, 30.26], [3.5, 7.81, 29.17], [3.49, 10.47, 28.43], [1.73, 6.26, 26.77], [1.74, 9.49, 26.74]], "relaxed_positions_A": [[3.52, 2.03, 7.16], [3.52, 5.97, 7.16], [3.52, 4.0, 7.16], [1.76, 11.98, 8.23], [1.76, 3.99, 8.09], [1.76, 15.87, 8.02], [1.76, 8.13, 8.02], [1.76, 14.56, 8.17], [1.76, 1.24, 7.95], [1.76, 6.77, 7.95], [1.76, 9.44, 8.16], [0.0, 14.05, 9.09], [3.52, 9.93, 9.1], [3.52, 11.99, 9.08], [1.76, 1.94, 10.06], [1.76, 6.05, 10.06], [1.76, 4.0, 10.11], [0.0, 11.99, 11.13], [3.52, 4.0, 11.11], [3.52, 15.98, 11.12], [3.52, 8.0, 11.12], [0.0, 14.64, 11.15], [0.0, 1.33, 11.09], [0.0, 6.66, 11.09], [0.0, 9.34, 11.15], [1.76, 14.03, 12.13], [1.76, 9.96, 12.13], [1.76, 11.99, 12.13], [0.0, 1.96, 13.14], [0.0, 6.03, 13.14], [0.0, 4.0, 13.14], [1.76, 11.99, 14.16], [1.76, 4.0, 14.16], [1.76, 0.0, 14.16], [1.76, 8.0, 14.16], [1.76, 14.65, 14.16], [1.76, 1.34, 14.16], [1.76, 6.66, 14.16], [1.76, 9.33, 14.16], [3.52, 14.03, 15.18], [3.52, 9.96, 15.18], [3.52, 11.99, 15.18], [1.76, 1.96, 16.19], [1.76, 6.03, 16.19], [1.76, 4.0, 16.19], [3.52, 11.99, 17.21], [3.52, 4.0, 17.21], [3.52, 0.0, 17.21], [3.52, 8.0, 17.21], [3.52, 14.65, 17.21], [3.52, 1.34, 17.21], [3.52, 6.66, 17.21], [3.52, 9.33, 17.21], [1.76, 14.03, 18.23], [1.76, 9.96, 18.23], [1.76, 11.99, 18.23], [-0.0, 1.94, 19.23], [-0.0, 6.01, 19.25], [3.52, 3.98, 19.26], [1.76, 11.93, 20.26], [1.76, 3.84, 20.29], [1.76, 0.07, 20.27], [1.76, 8.04, 20.23], [1.76, 14.72, 20.27], [1.76, 1.41, 20.24], [1.76, 6.71, 20.2], [1.76, 9.38, 20.27], [3.52, 14.06, 21.26], [3.52, 9.93, 21.32], [3.52, 11.99, 21.25], [1.76, 1.91, 22.41], [1.76, 6.06, 22.18], [1.76, 3.98, 22.36], [3.52, 12.09, 23.26], [3.52, 4.26, 23.23], [3.52, 15.87, 23.31], [3.52, 7.78, 23.3], [3.52, 14.5, 23.4], [3.52, 1.18, 23.14], [3.52, 6.46, 23.18], [3.52, 9.13, 23.31], [1.76, 13.91, 24.32], [1.76, 9.91, 24.13], [1.76, 11.9, 24.19], [3.49, 0.7, 50.46], [3.5, 3.95, 50.46], [1.74, 4.99, 48.89], [1.74, 2.32, 48.05], [3.5, 4.99, 47.03], [3.5, 2.32, 46.2], [1.73, 3.37, 44.63], [1.74, 1.28, 44.62], [3.49, 4.8, 41.55], [3.5, 2.72, 41.55], [1.74, 3.76, 39.98], [1.74, 1.09, 39.14], [3.5, 3.76, 38.12], [3.5, 1.09, 37.28], [1.73, 2.13, 35.71], [1.74, 5.38, 35.7], [3.49, 3.57, 32.63], [3.5, 1.48, 32.63], [1.74, 2.52, 31.06], [1.74, 5.18, 30.19], [3.5, 2.53, 29.18], [3.5, 5.19, 28.33], [1.74, 0.9, 26.78], [1.74, 4.19, 26.69], [3.49, 11.36, 50.46], [3.5, 14.61, 50.46], [1.74, 15.65, 48.89], [1.74, 12.98, 48.05], [3.5, 15.65, 47.03], [3.5, 12.98, 46.2], [1.73, 14.03, 44.63], [1.74, 11.94, 44.62], [3.49, 15.46, 41.55], [3.5, 13.38, 41.55], [1.74, 14.42, 39.98], [1.74, 11.75, 39.14], [3.5, 14.42, 38.12], [3.5, 11.75, 37.28], [1.73, 12.79, 35.71], [1.74, 16.04, 35.7], [3.49, 14.23, 32.63], [3.5, 12.14, 32.63], [1.74, 13.18, 31.06], [1.74, 15.86, 30.22], [3.5, 13.2, 29.21], [3.5, 15.87, 28.38], [1.74, 11.63, 26.96], [1.74, 14.8, 26.78], [3.49, 6.03, 50.46], [3.5, 9.28, 50.46], [1.74, 10.32, 48.89], [1.74, 7.65, 48.05], [3.5, 10.32, 47.03], [3.5, 7.65, 46.2], [1.73, 8.7, 44.63], [1.74, 6.61, 44.62], [3.49, 10.13, 41.55], [3.5, 8.05, 41.55], [1.74, 9.09, 39.98], [1.74, 6.42, 39.14], [3.5, 9.09, 38.12], [3.5, 6.42, 37.28], [1.73, 7.46, 35.71], [1.74, 10.71, 35.7], [3.49, 8.9, 32.63], [3.5, 6.81, 32.63], [1.74, 7.85, 31.06], [1.74, 10.51, 30.27], [3.5, 7.85, 29.19], [3.5, 10.52, 28.41], [1.74, 6.28, 26.79], [1.74, 9.54, 26.73]], "largest_force_eV_per_A": 0.035}, "run_times": ["structure search with the learned potential PET-MAD and D3 (156 atoms): 524 s on 16 vCPUs (AMD EPYC).", "r²SCAN+rVV10 potentials and edges of a bulk crystal in our DFT code, 2 runs (8 to 14 atoms): 5 to 7 s each on 16 vCPUs (AMD EPYC, Intel Xeon).", "HSE06 band edges of a bulk crystal in our DFT code, 2 runs (8 to 14 atoms): 7 to 13 s each on 16 vCPUs (AMD EPYC, Intel Xeon).", "r²SCAN+rVV10 relaxation of a slab in our DFT code, 3 runs (72 to 156 atoms): 49 to 1,942 s each on 16 vCPUs (AMD EPYC, Intel Xeon).", "r²SCAN+rVV10 single point of a slab in our DFT code, 3 runs (72 to 156 atoms): 27 to 797 s each on 16 vCPUs (AMD EPYC, Intel Xeon)."]}